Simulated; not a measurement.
{"material": "F-43m BP(111)B on P6₃mc InN(11-20)", "family": "junctions of semiconductors and insulators", "design": {"substrate": "InN", "film": "BP", "fit": 1}, "method": "One abrupt interface between two stoichiometric slabs in vacuum, at 0 K, with the film strained to the substrate. Indices are on the axes of each space group's standard setting. Each crystal was relaxed beforehand in r²SCAN+rVV10 in VASP. The learned potential PET-MAD ranked its faces and endings, and with D3 chose the arrangement, and but for magnetic metals and some other magnets set the film's thinning and inner displacements and each slab's far face, which DFT holds as they are. r²SCAN+rVV10 in our DFT code (PAW, 480 eV, dipole correction) relaxed up to 6 Å on each side of the interface, and the same atoms of each slab alone, for up to three pairs of endings. The values are those of the pair with the highest work of separation less the cost of its two cuts, which is the potential's less what the bare slabs gain in DFT. Band edges are those of the unstrained bulk crystals in HSE06, plus any spin–orbit shift from r²SCAN in VASP, lined up by the atoms' potentials in each slab's middle, and followed to the interface along any field there.", "check_against_measurements": {"summary": "The valence offsets were compared with published measurements on 103 pairs, whatever face was measured, and the conduction offsets on 40, many of them derived from measured gaps. They were 0.91 and 0.93 eV off (root mean square). Half of the valence offsets were within 0.38 eV, but 19 missed by over 1 eV, and the worst by 3.9 eV. Sorted afterwards, those with a face that is said to be made neutral by a partly filled plane, or with a warning of a field, did no better than predicting no change, and those with a gap of over 6 eV were about 1.2 eV off. The work and the dipole are unchecked. About a fifth of the library was added after this comparison: most of its magnets, ordered alloys and semimetals, every crystal of over 24 atoms, and those with Pr, Nd or a noble gas.", "properties": {"valence offset": {"bar": "missed, with a mean error in a change of 0.92 eV, against a bar of 0.35 and 1.76 for predicting no change", "least_change_taken_as_resolved": "0.95 eV"}, "conduction offset": {"bar": "missed, with a mean error in a change of 0.70 eV, against a bar of 0.35 and 1.42 for predicting no change", "least_change_taken_as_resolved": "0.95 eV"}}}, "known_limit": "Our DFT code often warns that a k-mesh, which is shifted off Γ, lacks the crystal's symmetry. For 107 bulk crystals with that warning, the HSE06 gaps were within 0.1 eV of VASP's. Its effect on the slabs is untested.", "warnings": ["Nothing tests how far the two crystals would react in time, or whether this interface could be grown. Other faces, endings or oxygen contents can give very different values."], "caution": "Some of these results are doubtful; see the notes after them.", "substrate": {"formula": "InN", "space_group": "P6_3mc", "lattice_lengths_A": [3.54, 3.54, 5.723], "face": "(11-20)", "cells_in_the_ending": 1, "outer_planes_before_relaxing": "In₂N₂, In₂N₂ at 1.8 Å", "on_the_relaxed_bare_face": "each element's outermost atom lies at a depth of 0.0 Å for N and 0.2 Å for In", "hse06_gap_eV": 0.68, "r2scan_rvv10_gap_without_spin_orbit_coupling_eV": 0.04, "spin_orbit_coupling_included": true, "bare_ionisation_energy_eV": 5.96, "bare_electron_affinity_eV": 5.27}, "film": {"formula": "BP", "space_group": "F-43m", "lattice_lengths_A": [4.527, 4.527, 4.527], "face": "(111)B", "cells_in_the_ending": 4, "outer_planes_before_relaxing": "B, P₄ at 2.0 Å, B₄ at 2.6 Å", "on_the_relaxed_bare_face": "each element's outermost atom lies at a depth of 0.0 Å for B and 0.5 Å for P", "note": "The lattice lengths are the unstrained crystal's, and the bare levels the strained film's.", "hse06_gap_eV": 1.95, "r2scan_rvv10_gap_without_spin_orbit_coupling_eV": 1.38, "spin_orbit_coupling_included": false, "bare_ionisation_energy_eV": 5.67, "bare_electron_affinity_eV": 3.72}, "fit": "8 cells of BP(111)B on 2 of InN(11-20), with [10-1] along [1-100], in 70.2 Å² and 248 atoms; the film is strained by +3.2% and −4.2% in the plane and +0.2% along its normal", "values": {"valence_offset_eV": 0.55, "conduction_offset_eV": 1.82, "work_of_separation_J_per_m2": 2.22, "shortest_distance_across_A": 1.34, "interface_dipole_eV": 0.26, "alignment": "staggered (type II), with the lower conduction edge in InN and the higher valence edge in BP"}, "standard_errors": {"valence_offset_eV": 0.2, "conduction_offset_eV": 0.2, "interface_dipole_eV": 0.2}, "definitions": {"valence_offset_eV": "The film's valence edge less the substrate's.", "conduction_offset_eV": "The film's conduction edge less the substrate's.", "work_of_separation_J_per_m2": "The energy to part the interface into two relaxed slabs, with the film still strained.", "shortest_distance_across_A": "The shortest distance between an atom of the substrate and one of the film.", "interface_dipole_eV": "How far joining raises the film's levels against the substrate's, from where a common vacuum level puts them.", "standard_errors": "Rough allowances for tied endings, a field in a slab, charge in r²SCAN's bands or a semimetal's gap on the k-mesh. They aren't statistical, and leave out the method's own error."}, "search": ["the learned potential PET-MAD, with D3's dispersion, relaxed 32 placings of 2 pairs of endings, and has a work of separation of 2.36 J/m² for this one", "InN ends, before relaxing and in one cell of its face, in In₂N₂, In₂N₂ at 1.8 Å", "BP(111)B is made neutral by a partly filled outer plane, and ends, before relaxing and in 4 cells of its face, in B, P₄ at 2.0 Å, B₄ at 2.6 Å"], "other_endings": ["in the same DFT with BP ending in P₃, B₄ at 0.7 Å, P₄ at 2.6 Å, which ranks 0.08 J/m² behind: valence offset +0.60 eV, conduction offset +1.87 eV, dipole +1.05 eV and work of separation 2.00 J/m², with a bare ionisation energy of 6.40 eV for BP and P–N nearest across (its joined cell's furthest atom, of B, moved 0.84 Å; less sure, for a field in a slab, charge in r²SCAN's own bands and states deep in a bare slab's gap)"], "bonding": "shortest distance across 1.34 Å (B–N, the film's atom first); contacts within 1.17 times their covalent radii and 0.7 Å of both atoms' shortest: B–N 2.8 per nm² at 1.34–1.35 Å, P–N 2.8 per nm² at 1.74–1.77 Å, P–In 5.7 per nm² at 2.50–2.64 Å", "structure": {"cell_A": [[0.0, 6.132, 0.0], [-11.446, 0.0, 0.0], [0.0, 0.0, 60.48]], "symbols": "In In N N In In N N In In N N In In N N In In N N In In N N In In N N In In N N In In N N In In N N In In N N In In N N In In N N In In N N In In N N In In N N In In N N In In N N In In N N In In N N In In N N In In N N In In N N In In N N In In N N In In N N B B B P P P P B B B B P P P P B B B B P P P P B B B B P P P P B B B B P P P P B B B B P P P P B B B B P P P P B B B B P P P P B B B B P P P P B B B B P P P P B B B B P P P P B B B B P P P P B B B B P P P P B B B B P P P P B B B B P P P P B B B B P P P P B B B B P P P P B B B B P P P P B", "substrate_atoms": 104, "positions_from_the_learned_potential_A": [[-5.85, 3.88, 8.06], [-2.99, 2.25, 8.05], [-2.15, 4.13, 7.81], [-5.01, 2.0, 7.8], [-5.71, 0.99, 9.56], [-2.85, 5.14, 9.56], [-2.15, 1.03, 9.6], [-5.01, 5.1, 9.6], [-5.72, 4.08, 11.4], [-2.86, 2.05, 11.39], [-2.17, 4.1, 11.36], [-5.03, 2.03, 11.36], [-5.71, 1.02, 13.14], [-2.85, 5.11, 13.14], [-2.16, 1.02, 13.14], [-5.02, 5.11, 13.14], [-5.71, 4.09, 14.91], [-2.85, 2.04, 14.91], [-2.16, 4.09, 14.91], [-5.02, 2.04, 14.91], [-5.71, 1.02, 16.68], [-2.85, 5.11, 16.68], [-2.16, 1.02, 16.68], [-5.02, 5.11, 16.68], [-5.71, 4.09, 18.45], [-2.85, 2.04, 18.45], [-2.16, 4.09, 18.45], [-5.02, 2.04, 18.45], [-5.71, 1.02, 20.22], [-2.85, 5.11, 20.22], [-2.16, 1.02, 20.22], [-5.02, 5.11, 20.22], [-5.71, 4.09, 21.99], [-2.85, 2.04, 21.99], [-2.16, 4.09, 21.99], [-5.02, 2.04, 21.99], [-5.71, 1.02, 23.76], [-2.85, 5.11, 23.76], [-2.16, 1.02, 23.76], [-5.02, 5.11, 23.76], [-5.7, 4.07, 25.5], [-2.88, 2.13, 25.44], [-2.12, 4.13, 25.5], [-5.05, 2.02, 25.65], [-5.76, 1.01, 27.43], [-2.85, 5.3, 27.08], [-2.18, 1.24, 27.23], [-4.97, 5.12, 27.3], [-5.46, 4.15, 29.11], [-2.83, 1.87, 29.19], [-1.95, 4.74, 28.95], [-5.09, 1.94, 29.52], [-0.12, 3.88, 8.06], [-8.71, 2.25, 8.05], [-7.87, 4.13, 7.81], [-10.73, 2.0, 7.8], [-11.44, 0.99, 9.56], [-8.57, 5.14, 9.56], [-7.88, 1.03, 9.6], [-10.74, 5.1, 9.6], [-11.44, 4.08, 11.4], [-8.58, 2.05, 11.39], [-7.89, 4.1, 11.36], [-10.75, 2.03, 11.36], [-11.44, 1.02, 13.14], [-8.57, 5.11, 13.14], [-7.88, 1.02, 13.14], [-10.74, 5.11, 13.14], [-11.44, 4.09, 14.91], [-8.57, 2.04, 14.91], [-7.88, 4.09, 14.91], [-10.74, 2.04, 14.91], [-11.44, 1.02, 16.68], [-8.57, 5.11, 16.68], [-7.88, 1.02, 16.68], [-10.74, 5.11, 16.68], [-11.44, 4.09, 18.45], [-8.57, 2.04, 18.45], [-7.88, 4.09, 18.45], [-10.74, 2.04, 18.45], [-11.44, 1.02, 20.22], [-8.57, 5.11, 20.22], [-7.88, 1.02, 20.22], [-10.74, 5.11, 20.22], [-11.44, 4.09, 21.99], [-8.57, 2.04, 21.99], [-7.88, 4.09, 21.99], [-10.74, 2.04, 21.99], [-11.44, 1.02, 23.76], [-8.57, 5.11, 23.76], [-7.88, 1.02, 23.76], [-10.74, 5.11, 23.76], [-11.41, 4.05, 25.51], [-8.59, 1.98, 25.52], [-7.85, 3.99, 25.44], [-10.76, 1.99, 25.66], [-0.06, 0.93, 27.39], [-8.57, 5.01, 27.1], [-7.9, 0.89, 27.24], [-10.72, 5.02, 27.36], [-11.3, 3.98, 29.13], [-8.69, 1.26, 29.18], [-7.64, 4.31, 28.86], [-10.94, 1.76, 29.58], [-2.17, 3.19, 52.66], [-10.83, 4.68, 52.68], [-2.17, 0.04, 52.66], [-0.3, 0.19, 52.46], [-3.23, 4.68, 52.52], [-0.3, 3.04, 52.46], [-3.18, 1.62, 52.42], [-3.17, 4.68, 50.45], [-0.3, 0.09, 50.44], [-3.17, 1.61, 50.38], [-0.3, 3.13, 50.44], [-1.29, 1.61, 49.77], [-4.15, 0.07, 49.78], [-1.28, 4.68, 49.8], [-4.15, 3.15, 49.78], [-4.16, 0.08, 47.82], [-1.29, 1.61, 47.82], [-4.16, 3.14, 47.82], [-1.29, 4.67, 47.82], [-2.27, 3.14, 47.16], [-10.86, 4.67, 47.16], [-2.27, 0.08, 47.16], [-10.86, 1.61, 47.16], [-10.83, 4.67, 45.2], [-2.25, 3.14, 45.2], [-10.83, 1.61, 45.2], [-2.25, 0.08, 45.2], [-3.23, 4.67, 44.54], [-0.36, 0.08, 44.54], [-3.23, 1.61, 44.54], [-0.36, 3.14, 44.54], [-0.34, 0.08, 42.58], [-3.2, 4.67, 42.58], [-0.34, 3.14, 42.58], [-3.2, 1.61, 42.58], [-4.18, 0.08, 41.92], [-1.32, 1.61, 41.92], [-4.18, 3.14, 41.92], [-1.32, 4.67, 41.92], [-1.29, 1.61, 39.96], [-4.16, 0.08, 39.96], [-1.29, 4.67, 39.96], [-4.16, 3.14, 39.96], [-10.86, 4.67, 39.3], [-2.27, 3.14, 39.3], [-10.86, 1.61, 39.3], [-2.27, 0.08, 39.3], [-2.25, 3.14, 37.34], [-10.83, 4.67, 37.34], [-2.25, 0.08, 37.34], [-10.83, 1.61, 37.34], [-0.36, 0.08, 36.68], [-3.23, 4.67, 36.68], [-0.36, 3.14, 36.68], [-3.23, 1.61, 36.68], [-3.24, 4.67, 34.72], [-0.37, 0.05, 34.73], [-3.23, 1.61, 34.72], [-0.36, 3.11, 34.75], [-1.34, 1.58, 34.08], [-4.23, 0.1, 34.04], [-1.35, 4.63, 34.12], [-4.23, 3.13, 34.07], [-4.23, 0.12, 32.04], [-1.35, 1.56, 32.12], [-4.24, 3.13, 32.12], [-1.35, 4.58, 32.19], [-2.36, 3.06, 31.48], [-10.93, 4.66, 31.52], [-2.3, 6.11, 31.6], [-10.96, 1.62, 31.32], [-2.24, 5.77, 29.75], [-7.89, 0.12, 52.66], [-5.1, 1.61, 52.68], [-7.89, 3.11, 52.66], [-6.02, 3.25, 52.46], [-8.96, 1.61, 52.52], [-6.02, 6.11, 52.46], [-8.9, 4.68, 52.42], [-8.89, 1.61, 50.45], [-6.02, 3.16, 50.44], [-8.9, 4.68, 50.38], [-6.02, 0.06, 50.44], [-7.01, 4.68, 49.77], [-9.87, 3.13, 49.78], [-7.01, 1.61, 49.8], [-9.88, 0.09, 49.78], [-9.88, 3.14, 47.82], [-7.02, 4.67, 47.82], [-9.88, 0.08, 47.82], [-7.02, 1.61, 47.82], [-7.99, 0.08, 47.16], [-5.13, 1.61, 47.16], [-7.99, 3.14, 47.16], [-5.13, 4.67, 47.16], [-5.11, 1.61, 45.2], [-7.97, 0.08, 45.2], [-5.11, 4.67, 45.2], [-7.97, 3.14, 45.2], [-8.95, 1.61, 44.54], [-6.09, 3.14, 44.54], [-8.95, 4.67, 44.54], [-6.09, 0.08, 44.54], [-6.06, 3.14, 42.58], [-8.92, 1.61, 42.58], [-6.06, 0.08, 42.58], [-8.92, 4.67, 42.58], [-9.9, 3.14, 41.92], [-7.04, 4.67, 41.92], [-9.9, 0.08, 41.92], [-7.04, 1.61, 41.92], [-7.02, 4.67, 39.96], [-9.88, 3.14, 39.96], [-7.02, 1.61, 39.96], [-9.88, 0.08, 39.96], [-5.13, 1.61, 39.3], [-7.99, 0.08, 39.3], [-5.13, 4.67, 39.3], [-7.99, 3.14, 39.3], [-7.97, 0.08, 37.34], [-5.11, 1.61, 37.34], [-7.97, 3.14, 37.34], [-5.11, 4.67, 37.34], [-6.09, 3.14, 36.68], [-8.95, 1.61, 36.68], [-6.09, 0.08, 36.68], [-8.95, 4.67, 36.68], [-8.95, 1.6, 34.72], [-6.1, 3.16, 34.73], [-8.97, 4.68, 34.71], [-6.09, 0.1, 34.73], [-7.08, 4.71, 34.1], [-9.94, 3.12, 34.08], [-7.06, 1.63, 34.05], [-9.96, 0.09, 34.04], [-9.96, 3.13, 32.12], [-7.09, 4.75, 32.15], [-9.97, 0.11, 32.06], [-7.07, 1.64, 32.07], [-8.09, 0.13, 31.43], [-5.21, 1.67, 31.28], [-8.05, 3.22, 31.58], [-5.2, 4.7, 31.52], [-8.06, 3.35, 29.68]], "relaxed_positions_A": [[-5.85, 3.88, 8.06], [-2.99, 2.25, 8.05], [-2.15, 4.13, 7.81], [-5.01, 2.0, 7.8], [-5.71, 0.99, 9.56], [-2.85, 5.14, 9.56], [-2.15, 1.03, 9.6], [-5.01, 5.1, 9.6], [-5.72, 4.08, 11.4], [-2.86, 2.05, 11.39], [-2.17, 4.1, 11.36], [-5.03, 2.03, 11.36], [-5.71, 1.02, 13.14], [-2.85, 5.11, 13.14], [-2.16, 1.02, 13.14], [-5.02, 5.11, 13.14], [-5.71, 4.09, 14.91], [-2.85, 2.04, 14.91], [-2.16, 4.09, 14.91], [-5.02, 2.04, 14.91], [-5.71, 1.02, 16.68], [-2.85, 5.11, 16.68], [-2.16, 1.02, 16.68], [-5.02, 5.11, 16.68], [-5.71, 4.09, 18.45], [-2.85, 2.04, 18.45], [-2.16, 4.09, 18.45], [-5.02, 2.04, 18.45], [-5.71, 1.02, 20.22], [-2.85, 5.11, 20.22], [-2.16, 1.02, 20.22], [-5.02, 5.11, 20.22], [-5.71, 4.09, 21.99], [-2.85, 2.04, 21.99], [-2.16, 4.09, 21.99], [-5.02, 2.04, 21.99], [-5.71, 1.02, 23.76], [-2.85, 5.11, 23.76], [-2.16, 1.02, 23.76], [-5.02, 5.11, 23.76], [-5.71, 4.07, 25.52], [-2.89, 2.14, 25.45], [-2.12, 4.14, 25.5], [-5.05, 2.01, 25.65], [-5.76, 1.0, 27.45], [-2.84, 5.32, 27.09], [-2.16, 1.26, 27.22], [-4.96, 5.11, 27.3], [-5.48, 4.15, 29.11], [-2.84, 1.88, 29.19], [-1.99, 4.74, 28.96], [-5.09, 1.94, 29.57], [-0.12, 3.88, 8.06], [-8.71, 2.25, 8.05], [-7.87, 4.13, 7.81], [-10.73, 2.0, 7.8], [-11.44, 0.99, 9.56], [-8.57, 5.14, 9.56], [-7.88, 1.03, 9.6], [-10.74, 5.1, 9.6], [-11.44, 4.08, 11.4], [-8.58, 2.05, 11.39], [-7.89, 4.1, 11.36], [-10.75, 2.03, 11.36], [-11.44, 1.02, 13.14], [-8.57, 5.11, 13.14], [-7.88, 1.02, 13.14], [-10.74, 5.11, 13.14], [-11.44, 4.09, 14.91], [-8.57, 2.04, 14.91], [-7.88, 4.09, 14.91], [-10.74, 2.04, 14.91], [-11.44, 1.02, 16.68], [-8.57, 5.11, 16.68], [-7.88, 1.02, 16.68], [-10.74, 5.11, 16.68], [-11.44, 4.09, 18.45], [-8.57, 2.04, 18.45], [-7.88, 4.09, 18.45], [-10.74, 2.04, 18.45], [-11.44, 1.02, 20.22], [-8.57, 5.11, 20.22], [-7.88, 1.02, 20.22], [-10.74, 5.11, 20.22], [-11.44, 4.09, 21.99], [-8.57, 2.04, 21.99], [-7.88, 4.09, 21.99], [-10.74, 2.04, 21.99], [-11.44, 1.02, 23.76], [-8.57, 5.11, 23.76], [-7.88, 1.02, 23.76], [-10.74, 5.11, 23.76], [-11.41, 4.05, 25.52], [-8.58, 1.97, 25.53], [-7.86, 3.98, 25.43], [-10.75, 1.99, 25.64], [-0.04, 0.94, 27.4], [-8.57, 4.97, 27.13], [-7.89, 0.86, 27.23], [-10.72, 5.03, 27.37], [-11.36, 3.97, 29.12], [-8.75, 1.26, 29.16], [-7.61, 4.29, 28.87], [-11.0, 1.75, 29.64], [-2.16, 3.18, 52.69], [-10.82, 4.68, 52.71], [-2.16, 0.04, 52.69], [-0.29, 0.18, 52.5], [-3.22, 4.68, 52.56], [-0.29, 3.04, 52.5], [-3.17, 1.61, 52.46], [-3.16, 4.67, 50.49], [-0.29, 0.09, 50.48], [-3.16, 1.61, 50.42], [-0.29, 3.13, 50.48], [-1.28, 1.61, 49.8], [-4.14, 0.06, 49.82], [-1.27, 4.67, 49.83], [-4.15, 3.15, 49.82], [-4.15, 0.07, 47.86], [-1.29, 1.61, 47.86], [-4.15, 3.14, 47.86], [-1.29, 4.67, 47.86], [-2.26, 3.14, 47.2], [-10.85, 4.67, 47.2], [-2.26, 0.07, 47.2], [-10.85, 1.61, 47.2], [-10.82, 4.67, 45.24], [-2.24, 3.14, 45.24], [-10.82, 1.61, 45.24], [-2.24, 0.07, 45.24], [-3.22, 4.67, 44.58], [-0.36, 0.07, 44.58], [-3.22, 1.61, 44.58], [-0.36, 3.14, 44.58], [-0.33, 0.07, 42.62], [-3.19, 4.67, 42.62], [-0.33, 3.14, 42.62], [-3.19, 1.61, 42.62], [-4.17, 0.07, 41.96], [-1.31, 1.61, 41.96], [-4.17, 3.14, 41.96], [-1.31, 4.67, 41.96], [-1.29, 1.61, 40.0], [-4.15, 0.07, 40.0], [-1.29, 4.67, 40.0], [-4.15, 3.14, 40.0], [-10.85, 4.67, 39.34], [-2.26, 3.14, 39.34], [-10.85, 1.61, 39.34], [-2.26, 0.07, 39.34], [-2.24, 3.14, 37.38], [-10.82, 4.67, 37.38], [-2.24, 0.07, 37.38], [-10.82, 1.61, 37.38], [-0.36, 0.07, 36.72], [-3.22, 4.67, 36.72], [-0.36, 3.14, 36.72], [-3.22, 1.61, 36.72], [-3.24, 4.67, 34.75], [-0.36, 0.05, 34.77], [-3.22, 1.61, 34.76], [-0.35, 3.11, 34.79], [-1.33, 1.58, 34.13], [-4.21, 0.1, 34.08], [-1.34, 4.62, 34.14], [-4.22, 3.13, 34.11], [-4.21, 0.12, 32.07], [-1.33, 1.55, 32.17], [-4.22, 3.13, 32.15], [-1.32, 4.56, 32.21], [-2.34, 3.04, 31.51], [-10.9, 4.66, 31.51], [-2.27, 6.1, 31.64], [-10.95, 1.62, 31.38], [-2.27, 5.78, 29.77], [-7.88, 0.12, 52.69], [-5.1, 1.61, 52.71], [-7.88, 3.1, 52.69], [-6.02, 3.25, 52.5], [-8.95, 1.61, 52.56], [-6.01, 6.1, 52.5], [-8.89, 4.68, 52.46], [-8.88, 1.61, 50.49], [-6.02, 3.15, 50.48], [-8.89, 4.68, 50.42], [-6.02, 0.06, 50.48], [-7.0, 4.67, 49.8], [-9.87, 3.13, 49.82], [-7.0, 1.61, 49.83], [-9.87, 0.08, 49.82], [-9.87, 3.14, 47.86], [-7.01, 4.67, 47.86], [-9.87, 0.07, 47.86], [-7.01, 1.61, 47.86], [-7.99, 0.07, 47.2], [-5.13, 1.61, 47.2], [-7.99, 3.14, 47.2], [-5.13, 4.67, 47.2], [-5.1, 1.61, 45.24], [-7.96, 0.07, 45.24], [-5.1, 4.67, 45.24], [-7.96, 3.14, 45.24], [-8.94, 1.61, 44.58], [-6.08, 3.14, 44.58], [-8.94, 4.67, 44.58], [-6.08, 0.07, 44.58], [-6.06, 3.14, 42.62], [-8.92, 1.61, 42.62], [-6.06, 0.07, 42.62], [-8.92, 4.67, 42.62], [-9.89, 3.14, 41.96], [-7.03, 4.67, 41.96], [-9.89, 0.07, 41.96], [-7.03, 1.61, 41.96], [-7.01, 4.67, 40.0], [-9.87, 3.14, 40.0], [-7.01, 1.61, 40.0], [-9.87, 0.07, 40.0], [-5.13, 1.61, 39.34], [-7.99, 0.07, 39.34], [-5.13, 4.67, 39.34], [-7.99, 3.14, 39.34], [-7.96, 0.07, 37.38], [-5.1, 1.61, 37.38], [-7.96, 3.14, 37.38], [-5.1, 4.67, 37.38], [-6.08, 3.14, 36.72], [-8.94, 1.61, 36.72], [-6.08, 0.07, 36.72], [-8.94, 4.67, 36.72], [-8.94, 1.61, 34.75], [-6.09, 3.16, 34.76], [-8.96, 4.68, 34.75], [-6.08, 0.1, 34.77], [-7.07, 4.71, 34.12], [-9.93, 3.13, 34.11], [-7.04, 1.62, 34.08], [-9.94, 0.09, 34.08], [-9.95, 3.12, 32.15], [-7.06, 4.76, 32.17], [-9.94, 0.11, 32.09], [-7.05, 1.64, 32.1], [-8.07, 0.13, 31.43], [-5.18, 1.67, 31.31], [-8.03, 3.22, 31.6], [-5.18, 4.69, 31.53], [-8.09, 3.33, 29.69]], "largest_force_eV_per_A": 0.057}, "notes_on_the_results": {"warnings": ["The slab of InN carries a field, by which its levels are put 0.12 eV lower at the interface than in its middle. The values are less sure for that.", "r²SCAN all but closes InN's gap, so its edges are less sure.", "The slab of BP carries a field, by which its levels are put 0.19 eV higher at the interface than in its middle. The values are less sure for that.", "Alone, the slab of BP has states deep in its gap, as a face that isn't fully reconstructed does. Its bare levels, the dipole and the work may therefore be far from a real surface's, and so may the line-up where the crystals hardly bond.", "In r²SCAN's narrower gaps the two crystals' bands overlap, so charge that passes between them may make the offsets too small.", "Alone, the slab of BP has rearranged, moving an atom of B by 2.1 Å. Its bare levels are that slab's, and the work is measured against it."]}, "run_times": ["structure search with the learned potential PET-MAD and D3 (248 atoms): 844 s on 16 vCPUs (AMD EPYC).", "r²SCAN+rVV10 potentials and edges of a bulk crystal in our DFT code, 2 runs (2 to 4 atoms): 4 to 6 s each on 16 vCPUs (AMD EPYC, Intel Xeon).", "HSE06 band edges of a bulk crystal in our DFT code, 2 runs (2 to 4 atoms): 6 to 7 s each on 16 vCPUs (AMD EPYC, Intel Xeon).", "r²SCAN+rVV10 relaxation of a slab in our DFT code, 5 runs (104 to 248 atoms): 131 to 1,436 s each on 16 vCPUs (AMD EPYC, Intel Xeon).", "r²SCAN+rVV10 single point of a slab in our DFT code, 5 runs (104 to 248 atoms): 39 to 291 s each on 16 vCPUs (AMD EPYC, Intel Xeon)."]}